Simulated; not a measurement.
{"title": "Ordered monolayers of R–PO(OH)₂ (R = 1H,1H,2H,2H-perfluorohexyl) on bare Ag(111)", "method": "Plane-wave PAW DFT in VASP 6.6.1, at 0 K with no vibrations. rev-vdW-DF2 relaxed the structures, and r²SCAN+rVV10, optB88-vdW and BEEF-vdW are single points on those. The three vdW-DFs use VASP's recommended PAW datasets at 500 eV, and r²SCAN+rVV10 harder ones at 600 eV. The single points have real-space projectors, a dipole correction and on a metal a finer mesh of k-points than the relaxations. Smearing is Gaussian, of 0.15 eV on a metal and otherwise 0.03, and energies are extrapolated to none. At each density, rigid molecules with extended chains were packed from random starts, the learned potential PET-MAD-S with D3 relaxed and varied the best of those, and DFT relaxed the lowest few. The free molecule is the lowest of up to four conformers, with its chain extended. A second search on the potential began from the lowest arrangements of the heads and their protons that it had found with ethyl tails.", "known_errors": "This kind of calculation missed our marks against measured monolayers, each of which was compared at its measured density, or else at the one with the lowest energy per molecule. For 33 layers the change of work function was off by 0.5 to 0.6 eV (69 to 87%, by the functional), mostly too negative, which is about as poor as guessing one value. Only 8 of those were measured from a clean face, and there rev-vdW-DF2 was off by 0.4 eV (56%). The tilts of 22 were off by 23° (109%), mostly too large. The thicknesses of 13 were off by 18%, and the densities of 18 by 19%, both mostly too small. The energies are unchecked. A second, harder search of 55 random layers found a packing over 0.1 eV lower for 3 of them, by up to 0.3 eV (16%). It moved their changes of work function, which depend strongly on the packing, by about 0.14 eV (12%) on average, and by up to 1.6 eV. Finer k-points moved 16 layers' energies by at most 0.02 eV (0.3% on average). The layer is a perfect crystal with at most three molecules in its cell, on a flat face. So small a cell can space the heads unevenly, which overstates a layer's crowding. A real layer has disordered chains, domains and pinholes, and may rebuild the face, as thiolates do on Cu, Ag and Au by binding adatoms. The search started from the stated form of the head, with acidic protons free to move, so another form may be lower. No barrier to forming the layer, or to its falling apart, was calculated. The energies leave out the entropy that a gas loses on binding, and any solvent, so they don't by themselves say which density forms. ", "face": {"name": "bare Ag(111)", "made": "The slab was cut from the bulk crystal, with 4 atomic layers. The lowest 2 are held at the bulk's places. It keeps the lattice constants of r²SCAN+rVV10, and was relaxed again in each layer's own cell."}, "molecule": {"formula": "C₆H₆F₉O₃P", "smiles": "OP(=O)(O)CCC(F)(F)C(F)(F)C(F)(F)C(F)(F)F", "R": "1H,1H,2H,2H-perfluorohexyl"}, "equation": "R–PO(OH)₂ → RPO₃H* + ½ H₂", "notation": "* marks what is on the face, and a negative energy is downhill from the clean face and the gas. A tilt is from the face's normal, and the thickness runs from the clean face's highest atom to each molecule's highest, both other than H, and is averaged over the cell's molecules. The change of work function is that of the vacuum level over the face, against that under the slab.", "layers": [{"molecules_per_nm²": 3.47, "area_per_molecule_Å²": 28.8, "molecules_in_the_cell": 1, "k_points": "7×8", "energy_of_the_equation_per_molecule_eV": {"rev-vdW-DF2": -1.45, "r²SCAN+rVV10": -1.85, "optB88-vdW": -1.86, "BEEF-vdW": -1.19}, "energy_per_area_in_rev-vdW-DF2_eV_per_nm²": -5.0, "change_of_work_function_eV": {"rev-vdW-DF2": 1.17, "r²SCAN+rVV10": 1.24, "optB88-vdW": 1.22, "BEEF-vdW": 1.41}, "work_function_of_the_clean_slab_eV": {"rev-vdW-DF2": 4.81, "r²SCAN+rVV10": 4.57, "optB88-vdW": 4.82, "BEEF-vdW": 4.68}, "tilt_of_each_tail_degrees": [38], "thickness_Å": 10.7, "gauche_bonds_within_the_cell's_tails": 0, "each_molecule's_bonds_to_the_face_Å": ["O–Ag 2.30, O–Ag 2.32, O–Ag 2.54"], "packings_relaxed_with_the_potential": 236, "DFT's_other_packings_above_it_eV_per_molecule": [0.01, 0.15]}, {"molecules_per_nm²": 2.78, "area_per_molecule_Å²": 36.0, "molecules_in_the_cell": 1, "k_points": "6×9", "energy_of_the_equation_per_molecule_eV": {"rev-vdW-DF2": -1.44, "r²SCAN+rVV10": -1.8, "optB88-vdW": -1.82, "BEEF-vdW": -1.23}, "energy_per_area_in_rev-vdW-DF2_eV_per_nm²": -4.0, "change_of_work_function_eV": {"rev-vdW-DF2": 1.05, "r²SCAN+rVV10": 1.09, "optB88-vdW": 1.07, "BEEF-vdW": 1.24}, "work_function_of_the_clean_slab_eV": {"rev-vdW-DF2": 4.77, "r²SCAN+rVV10": 4.53, "optB88-vdW": 4.79, "BEEF-vdW": 4.65}, "tilt_of_each_tail_degrees": [54], "thickness_Å": 9.3, "gauche_bonds_within_the_cell's_tails": 0, "each_molecule's_bonds_to_the_face_Å": ["O–Ag 2.26, O–Ag 2.31"], "packings_relaxed_with_the_potential": 232, "DFT's_other_packings_above_it_eV_per_molecule": [0.0, 0.0, 0.1]}, {"molecules_per_nm²": 2.32, "area_per_molecule_Å²": 43.2, "molecules_in_the_cell": 1, "k_points": "5×8", "energy_of_the_equation_per_molecule_eV": {"rev-vdW-DF2": -1.43, "r²SCAN+rVV10": -1.79, "optB88-vdW": -1.8, "BEEF-vdW": -1.19}, "energy_per_area_in_rev-vdW-DF2_eV_per_nm²": -3.3, "change_of_work_function_eV": {"rev-vdW-DF2": 0.75, "r²SCAN+rVV10": 0.78, "optB88-vdW": 0.78, "BEEF-vdW": 0.89}, "work_function_of_the_clean_slab_eV": {"rev-vdW-DF2": 4.78, "r²SCAN+rVV10": 4.53, "optB88-vdW": 4.79, "BEEF-vdW": 4.65}, "tilt_of_each_tail_degrees": [64], "thickness_Å": 7.9, "gauche_bonds_within_the_cell's_tails": 0, "each_molecule's_bonds_to_the_face_Å": ["O–Ag 2.32, O–Ag 2.38, O–Ag 2.53"], "packings_relaxed_with_the_potential": 239, "DFT's_other_packings_above_it_eV_per_molecule": [0.09, 0.12]}], "between_the_densities": {"molecules_per_nm²_with_the_lowest_energy_per_molecule": {"rev-vdW-DF2": 3.47, "r²SCAN+rVV10": 3.47, "optB88-vdW": 3.47, "BEEF-vdW": 2.78}, "one_density_is_within_0.05_eV_of_the_lowest_in_every_method": true, "energy_of_each_added_molecule_eV": {"from 2.32 to 2.78 per nm²": {"rev-vdW-DF2": -1.5, "r²SCAN+rVV10": -1.8, "optB88-vdW": -1.9, "BEEF-vdW": -1.4}, "from 2.78 to 3.47 per nm²": {"rev-vdW-DF2": -1.5, "r²SCAN+rVV10": -2.0, "optB88-vdW": -2.0, "BEEF-vdW": -1.0}}, "note": "An added molecule's energy is a small difference between two layers, which magnifies their errors several times."}, "structure_of_one_layer": {"molecules_per_nm²": 3.47, "cell_Å": [[-5.765, 0.0, 0.0], [0.0, -4.993, 0.0], [0.0, 0.0, 36.0]], "atoms_Å": ["Ag -2.88 -3.33 1.00 held", "Ag -1.44 -4.16 3.35 held", "Ag 0.01 -4.98 5.73", "Ag -4.29 -0.81 8.09", "Ag 0.00 -3.33 1.00 held", "Ag -4.32 -4.16 3.35 held", "Ag -2.89 -4.98 5.73", "Ag -1.45 -0.81 8.06", "Ag -1.44 -0.83 1.00 held", "Ag 0.00 -1.66 3.35 held", "Ag -4.33 -2.47 5.72", "Ag -2.88 -3.31 8.04", "Ag -4.32 -0.83 1.00 held", "Ag -2.88 -1.66 3.35 held", "Ag -1.44 -2.47 5.71", "Ag -0.00 -3.32 8.02", "O 1.48 -1.31 10.34", "P 0.14 -1.79 10.86", "O -0.41 -3.11 10.29", "O -1.00 -0.68 10.55", "C 0.19 -1.97 12.66", "C -1.16 -2.43 13.22", "C -1.01 -2.86 14.67", "F -0.13 -3.94 14.74", "F -0.47 -1.85 15.42", "C -2.35 -3.32 15.32", "F -3.27 -2.32 15.14", "F -2.79 -4.43 14.63", "C -2.30 -3.67 16.85", "F -1.40 -4.67 17.04", "F -1.89 -2.56 17.54", "C -3.65 -4.12 17.49", "F -3.42 -4.46 18.78", "F -4.56 -3.12 17.46", "F -4.16 -5.20 16.85", "H -0.70 0.29 10.59", "H 0.98 -2.71 12.86", "H 0.51 -1.02 13.11", "H -1.90 -1.61 13.18", "H -1.56 -3.28 12.65"]}, "run_times": ["rev-vdW-DF2 relaxation of a molecule in VASP, with the learned potential PET-MAD-S choosing the steps, 4 runs (25 atoms): 534 to 1,368 s each on 32 vCPUs (AMD EPYC, Intel Xeon).", "single points of a molecule in VASP, in rev-vdW-DF2, optB88-vdW, BEEF-vdW (25 atoms): 725 s on 32 vCPUs (AMD EPYC).", "single points of a molecule in VASP, in r²SCAN+rVV10 (25 atoms): 370 s on 32 vCPUs (AMD EPYC).", "rev-vdW-DF2 relaxation of a molecule in VASP, with the learned potential PET-MAD-S choosing the steps (2 atoms): 160 s on 8 vCPUs (AMD EPYC).", "single points of a molecule in VASP, in rev-vdW-DF2, optB88-vdW, BEEF-vdW (2 atoms): 206 s on 8 vCPUs (AMD EPYC).", "single points of a molecule in VASP, in r²SCAN+rVV10 (2 atoms): 183 s on 8 vCPUs (AMD EPYC).", "search over packings with the learned potential PET-MAD-S and D3, 18 runs (28 to 48 atoms): 164 to 365 s each on 16 vCPUs (AMD EPYC, Intel Xeon).", "rev-vdW-DF2 relaxation in VASP, with the learned potential PET-MAD-S choosing the steps, 17 runs (16 to 48 atoms): 473 to 3,580 s each on 16 vCPUs (AMD EPYC, Intel Xeon).", "single points in VASP, in rev-vdW-DF2, optB88-vdW, BEEF-vdW, 8 runs (16 to 48 atoms): 820 to 3,673 s each on 16 vCPUs (AMD EPYC, Intel Xeon).", "single points in VASP, in r²SCAN+rVV10, 6 runs (16 to 48 atoms): 1,080 to 3,489 s each on 32 vCPUs (AMD EPYC).", "single points in VASP, in rev-vdW-DF2, with spin, 3 runs (40 to 48 atoms): 630 to 1,025 s each on 16 vCPUs (AMD EPYC, Intel Xeon)."]}